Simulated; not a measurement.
{"formula": "MgTi2Al2", "space_group": "P4/mbm", "property": "plasma frequency and Fermi velocity", "method": {"name": "r²SCAN", "program": "The DFT code and BoltzTraP2 26.3.1", "known_error": "In our tests on 28 metals, its plasma frequencies missed the measured ones by 13% in the median and were mostly too high, most of all in the magnets Fe and FeSn, at 1.7 and 2.6 times the measured."}, "notes": ["BoltzTraP2 interpolated the bands from 165 irreducible k-points. The sums over the Fermi surface are at 300 K, without spin–orbit coupling. The plasma frequency is Drude's, unscreened. All electrons are taken to have one mean free path λ, which isn't calculated. Correlations that make electrons heavier are left out.", "These are the figures of the magnetic order that is given, and can change much with that order."], "caution": "The crystal's structure or ground state is in some doubt; see the notes after the results.", "values": {"plasma_frequency_eV": 1.94, "rms_fermi_velocity_1e5_m_per_s": 1.63, "resistivity_times_mean_free_path_1e-16_ohm_m2": 23.7, "lowest_plasma_frequency_eV": 1.55, "highest_plasma_frequency_eV": 2.56, "resistivity_times_mean_free_path_along_best_axis_1e-16_ohm_m2": 15.1, "resistivity_times_mean_free_path_along_worst_axis_1e-16_ohm_m2": 33.2}, "structure": {"cell": {"a": 7.429, "c": 3.195}, "sites": [["Mg", "2a", 0, 0, 0], ["Ti", "4h", 0.1737, 0.6737, 0.5], ["Al", "4g", 0.377, 0.877, 0]], "relaxed_in": "r²SCAN", "starting_structure": "a guess, made by putting other elements into a structure that a learned potential had relaxed, and scaling its cell"}, "ground_state": {"method": "r²SCAN", "program": "dft", "energy_above_hull_meV_per_atom": 158, "magnetic_order": "antiferromagnetic", "kind_of_order_is_decided_in_this_method": false}, "notes_on_the_results": {"notes": ["The plasma frequency is 1.55 eV in the ab plane and 2.56 along c, with a root mean square of 1.94. On their own k-mesh, these sums have 0.96 states per eV and atom at the Fermi level.", "The resistivity times λ is 33.2 × 10⁻¹⁶ Ω m² in the ab plane and 15.1 along c, with a harmonic mean of 23.7.", "The remaining notes are on the crystal's structure and ground state.", "The crystal's relaxation moved far from the starting structure.", "The magnetic order is undecided, since the lowest states are too close to rank with confidence. DFT often gives a metal weak moments that the real one lacks, so this one's may not be real."]}, "run_times": {"this_property": ["r²SCAN single point with band energies, 5 runs (20 atoms, 250 k-points, spin-polarised): from 13 s (bands at 70 k-points) to 84 s (bands at 320 k-points) on 16 vCPUs, summing to 4.3 min.", "BoltzTraP2, band interpolation and Boltzmann transport, 3 runs (20 atoms, 26 bands): from 4 s (70 irreducible k-points) to 5 s (165 irreducible k-points) on 4 vCPUs (Intel Xeon), summing to 14 s.", "Together these used 70 vCPU-minutes."]}}